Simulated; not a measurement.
{"material": "Pnma GdAlO₃(100) on Pnma K₂SO₄(010)", "family": "junctions of semiconductors and insulators", "design": {"substrate": "K2SO4", "film": "GdAlO3", "fit": 1}, "method": "One abrupt interface between two stoichiometric slabs in vacuum, at 0 K, with the film strained to the substrate. Indices are on the axes of each space group's standard setting. Each crystal was relaxed beforehand in r²SCAN+rVV10 in VASP. The learned potential PET-MAD ranked its faces and endings, and with D3 chose the arrangement, and but for magnetic metals and some other magnets set the film's thinning and inner displacements and each slab's far face, which DFT holds as they are. r²SCAN+rVV10 in our DFT code (PAW, 480 eV, dipole correction) relaxed up to 6 Å on each side of the interface, and the same atoms of each slab alone, for up to three pairs of endings. The values are those of the pair with the highest work of separation less the cost of its two cuts, which is the potential's less what the bare slabs gain in DFT. Band edges are those of the unstrained bulk crystals in HSE06, plus any spin–orbit shift from r²SCAN in VASP, lined up by the atoms' potentials in each slab's middle, and followed to the interface along any field there.", "check_against_measurements": {"summary": "The valence offsets were compared with published measurements on 103 pairs, whatever face was measured, and the conduction offsets on 40, many of them derived from measured gaps. They were 0.91 and 0.93 eV off (root mean square). Half of the valence offsets were within 0.38 eV, but 19 missed by over 1 eV, and the worst by 3.9 eV. Sorted afterwards, those with a face that is said to be made neutral by a partly filled plane, or with a warning of a field, did no better than predicting no change, and those with a gap of over 6 eV were about 1.2 eV off. The work and the dipole are unchecked. About a fifth of the library was added after this comparison: most of its magnets, ordered alloys and semimetals, every crystal of over 24 atoms, and those with Pr, Nd or a noble gas.", "properties": {"valence offset": {"bar": "missed, with a mean error in a change of 0.92 eV, against a bar of 0.35 and 1.76 for predicting no change", "least_change_taken_as_resolved": "0.95 eV"}, "conduction offset": {"bar": "missed, with a mean error in a change of 0.70 eV, against a bar of 0.35 and 1.42 for predicting no change", "least_change_taken_as_resolved": "0.95 eV"}}}, "known_limit": "Where our DFT code holds a lanthanide's 4f shell in the core, it uses pslibrary's PAW files with an added f projector. That projector was set by agreement with VASP, so a repeat in VASP isn't wholly independent.", "warnings": ["The 4f electrons of Gd are held in the core, as for a trivalent atom, by pslibrary's PAW files with an added f projector that was set by agreement with VASP.", "Only those faces of K₂SO₄ that have small cells were tried, so it may have one of lower energy.", "Nothing tests how far the two crystals would react in time, or whether this interface could be grown. Other faces, endings or oxygen contents can give very different values."], "caution": "Some of these results are doubtful; see the notes after them.", "substrate": {"formula": "K2SO4", "space_group": "Pnma", "lattice_lengths_A": [7.375, 5.676, 9.922], "face": "(010)", "cells_in_the_ending": 1, "outer_planes_before_relaxing": "O₂, K₄S₂O₄ at 1.2 Å, O₂ at 2.4 Å, O₂ at 2.8 Å", "on_the_relaxed_bare_face": "each element's outermost atom lies at a depth of 0.0 Å for O, 1.0 Å for K and 1.2 Å for S", "hse06_gap_eV": 7.58, "r2scan_rvv10_gap_without_spin_orbit_coupling_eV": 6.41, "spin_orbit_coupling_included": false, "bare_ionisation_energy_eV": 7.56, "bare_electron_affinity_eV": -0.02}, "film": {"formula": "GdAlO3", "space_group": "Pnma", "lattice_lengths_A": [5.278, 7.403, 5.214], "face": "(100)", "cells_in_the_ending": 1, "outer_planes_before_relaxing": "O₂, GdAl₂O₂ at 1.1 Å, Gd at 1.3 Å, O₂ at 2.3 Å", "on_the_relaxed_bare_face": "each element's outermost atom lies at a depth of 0.0 Å for O, 0.5 Å for Gd and 1.0 Å for Al", "note": "The lattice lengths are the unstrained crystal's, and the bare levels the strained film's.", "hse06_gap_eV": 6.84, "r2scan_rvv10_gap_without_spin_orbit_coupling_eV": 5.81, "spin_orbit_coupling_included": true, "bare_ionisation_energy_eV": 7.46, "bare_electron_affinity_eV": 0.62}, "fit": "2 cells of GdAlO₃(100) on 1 of K₂SO₄(010), with [010] along [100], in 73.2 Å² and 238 atoms; the film is strained by −0.4% and −4.9% in the plane and +2.6% along its normal", "values": {"valence_offset_eV": 1.44, "conduction_offset_eV": 0.69, "work_of_separation_J_per_m2": 0.85, "shortest_distance_across_A": 1.99, "interface_dipole_eV": 1.33, "alignment": "staggered (type II), with the lower conduction edge in K₂SO₄ and the higher valence edge in GdAlO₃"}, "standard_errors": {}, "definitions": {"valence_offset_eV": "The film's valence edge less the substrate's.", "conduction_offset_eV": "The film's conduction edge less the substrate's.", "work_of_separation_J_per_m2": "The energy to part the interface into two relaxed slabs, with the film still strained.", "shortest_distance_across_A": "The shortest distance between an atom of the substrate and one of the film.", "interface_dipole_eV": "How far joining raises the film's levels against the substrate's, from where a common vacuum level puts them."}, "search": ["the learned potential PET-MAD, with D3's dispersion, relaxed 32 placings, and has a work of separation of 0.96 J/m² for this one", "K₂SO₄ ends, before relaxing and in one cell of its face, in O₂, K₄S₂O₄ at 1.2 Å, O₂ at 2.4 Å, O₂ at 2.8 Å", "GdAlO₃ ends, before relaxing and in one cell of its face, in O₂, GdAl₂O₂ at 1.1 Å, Gd at 1.3 Å, O₂ at 2.3 Å", "the potential has no spin, and was given Y in place of Gd"], "other_endings": [], "bonding": "shortest distance across 1.99 Å (Al–O, the film's atom first); contacts within 1.17 times their covalent radii and 0.7 Å of both atoms' shortest: Al–O 1.4 per nm² at 1.99 Å, Gd–O 4.1 per nm² at 2.37–2.66 Å, O–K 8.2 per nm² at 2.62–3.01 Å, Gd–S 1.4 per nm² at 3.15 Å, Al–K 1.4 per nm² at 3.28 Å", "structure": {"cell_A": [[7.375, 0.0, 0.0], [0.0, 9.922, 0.0], [0.0, 0.0, 53.76]], "symbols": "O O K K K K S S O O O O O O O O K K K K S S O O O O O O O O K K K K S S O O O O O O O O K K K K S S O O O O O O O O K K K K S S O O O O O O O O K K K K S S O O O O O O O O K K K K S S O O O O O O O O Gd O Al Al O Gd O O O O Gd O Al Al O Gd O O O O Gd O Al Al O Gd O O O O Gd O Al Al O Gd O O O O Gd O Al Al O Gd O O O O Gd O Al Al O Gd O O O O Gd O Al Al O Gd O O O O Gd O Al Al O Gd O O O O Gd O Al Al O Gd O O O O Gd O Al Al O Gd O O O O Gd O Al Al O Gd O O O O Gd O Al Al O Gd O O O O Gd O Al Al O Gd O O O O Gd O Al Al O Gd O O", "substrate_atoms": 98, "positions_from_the_learned_potential_A": [[6.07, 3.62, 7.45], [2.38, 1.35, 7.45], [3.6, 6.93, 8.78], [7.28, 7.96, 8.78], [1.3, 3.71, 8.46], [4.98, 1.24, 8.45], [1.79, 0.66, 8.6], [5.48, 4.3, 8.6], [2.24, 9.16, 8.66], [5.93, 5.72, 8.66], [0.31, 0.71, 8.58], [4.0, 4.25, 8.57], [2.26, 1.34, 9.86], [5.95, 3.62, 9.85], [5.1, 8.53, 10.2], [1.42, 6.36, 10.2], [3.81, 2.97, 11.44], [0.12, 2.0, 11.44], [6.14, 5.85, 11.49], [2.45, 9.03, 11.49], [5.65, 9.16, 11.43], [1.96, 5.72, 11.43], [5.21, 0.65, 11.48], [1.52, 4.31, 11.47], [7.12, 9.06, 11.43], [3.44, 5.82, 11.43], [1.42, 6.43, 12.62], [5.1, 8.45, 12.62], [5.93, 3.48, 13.1], [2.24, 1.48, 13.1], [3.6, 6.96, 14.31], [7.29, 7.92, 14.31], [1.25, 4.07, 14.31], [4.94, 0.9, 14.31], [1.72, 0.79, 14.31], [5.41, 4.17, 14.31], [2.21, 9.32, 14.31], [5.9, 5.57, 14.31], [0.25, 0.83, 14.31], [3.93, 4.13, 14.31], [2.24, 1.48, 15.52], [5.93, 3.48, 15.52], [5.14, 8.44, 15.94], [1.45, 6.44, 15.94], [3.78, 2.96, 17.15], [0.09, 2.0, 17.15], [6.12, 5.86, 17.15], [2.44, 9.03, 17.15], [5.66, 9.13, 17.15], [1.97, 5.76, 17.15], [5.17, 0.61, 17.15], [1.48, 4.35, 17.15], [7.13, 9.09, 17.15], [3.44, 5.79, 17.15], [1.45, 6.44, 18.36], [5.14, 8.44, 18.36], [5.93, 3.48, 18.78], [2.24, 1.48, 18.78], [3.6, 6.96, 19.99], [7.29, 7.92, 19.99], [1.25, 4.07, 19.99], [4.94, 0.9, 19.99], [1.72, 0.79, 19.99], [5.41, 4.17, 19.99], [2.21, 9.32, 19.99], [5.9, 5.57, 19.99], [0.25, 0.83, 19.99], [3.93, 4.13, 19.99], [2.24, 1.48, 21.2], [5.93, 3.48, 21.2], [5.08, 8.54, 21.74], [1.39, 6.41, 21.72], [3.88, 3.0, 22.75], [0.06, 2.02, 22.96], [6.15, 6.06, 22.55], [2.37, 8.93, 22.81], [5.55, 9.22, 22.99], [2.04, 5.7, 22.85], [5.1, 0.71, 22.95], [1.52, 4.3, 22.91], [7.03, 9.13, 23.05], [3.5, 5.69, 22.64], [1.71, 6.37, 24.13], [4.96, 8.55, 24.17], [5.94, 3.25, 25.01], [1.29, 1.61, 25.45], [3.65, 7.17, 26.09], [7.15, 7.47, 25.58], [1.78, 4.1, 25.74], [4.56, 1.25, 26.23], [1.22, 0.34, 26.17], [5.61, 4.46, 25.78], [1.85, 9.2, 25.39], [5.56, 5.64, 24.9], [7.19, 9.89, 26.54], [4.29, 4.33, 26.43], [1.94, 0.4, 27.48], [6.71, 4.75, 26.79], [1.86, 4.68, 46.31], [5.78, 4.68, 46.31], [3.82, 3.86, 45.76], [0.14, 1.7, 45.56], [5.75, 1.21, 45.28], [1.9, 1.21, 45.28], [3.82, 6.12, 45.44], [0.14, 3.87, 45.18], [2.29, 2.79, 44.32], [5.36, 2.79, 44.32], [1.68, 5.3, 43.71], [5.96, 5.3, 43.71], [3.82, 1.44, 43.04], [0.14, 3.39, 42.82], [5.68, 3.78, 42.7], [1.97, 3.78, 42.7], [3.82, 4.18, 42.59], [0.13, 6.19, 42.33], [2.3, 2.31, 41.58], [5.35, 2.31, 41.58], [1.66, 4.78, 41.07], [5.99, 4.78, 41.07], [3.83, 3.7, 40.3], [0.12, 1.71, 40.09], [5.67, 1.31, 39.99], [1.98, 1.31, 39.99], [3.84, 5.88, 39.89], [0.14, 3.88, 39.67], [2.29, 2.77, 38.87], [5.33, 2.79, 38.86], [1.65, 5.27, 38.41], [5.98, 5.25, 38.4], [3.82, 1.4, 37.59], [0.15, 3.39, 37.38], [5.67, 3.79, 37.28], [1.98, 3.79, 37.28], [3.81, 4.19, 37.18], [0.14, 6.18, 36.97], [2.32, 2.31, 36.15], [5.36, 2.33, 36.16], [1.67, 4.81, 35.69], [6.0, 4.79, 35.7], [3.83, 3.7, 34.89], [0.12, 1.71, 34.67], [5.67, 1.31, 34.57], [1.98, 1.31, 34.57], [3.84, 5.88, 34.47], [0.14, 3.88, 34.26], [2.3, 2.8, 33.49], [5.34, 2.82, 33.51], [1.67, 5.28, 32.98], [5.98, 5.28, 32.98], [3.81, 1.4, 32.22], [0.14, 3.41, 32.0], [5.66, 3.8, 31.87], [1.99, 3.8, 31.84], [3.82, 4.19, 31.72], [0.12, 6.15, 31.53], [2.28, 2.27, 30.82], [5.4, 2.26, 30.92], [1.63, 4.8, 30.24], [5.97, 4.78, 30.21], [3.84, 3.71, 29.34], [0.14, 1.55, 29.26], [5.61, 1.37, 29.39], [2.04, 1.4, 29.16], [3.82, 5.88, 29.03], [0.06, 3.73, 28.77], [2.1, 2.99, 28.21], [5.51, 2.73, 28.27], [1.86, 9.64, 46.31], [5.78, 9.64, 46.31], [3.82, 8.82, 45.76], [0.14, 6.67, 45.56], [5.75, 6.17, 45.28], [1.9, 6.17, 45.28], [3.82, 1.15, 45.44], [0.14, 8.83, 45.18], [2.29, 7.75, 44.32], [5.36, 7.75, 44.32], [1.68, 0.34, 43.71], [5.96, 0.34, 43.71], [3.82, 6.4, 43.04], [0.14, 8.35, 42.82], [5.68, 8.75, 42.7], [1.97, 8.75, 42.7], [3.82, 9.15, 42.59], [0.13, 1.23, 42.33], [2.3, 7.27, 41.58], [5.35, 7.27, 41.58], [1.66, 9.74, 41.07], [5.99, 9.74, 41.07], [3.83, 8.66, 40.3], [0.12, 6.67, 40.09], [5.67, 6.27, 39.99], [1.98, 6.27, 39.99], [3.84, 0.91, 39.89], [0.14, 8.84, 39.67], [2.29, 7.73, 38.87], [5.33, 7.75, 38.86], [1.65, 0.31, 38.41], [5.98, 0.29, 38.4], [3.82, 6.36, 37.59], [0.15, 8.36, 37.38], [5.67, 8.75, 37.28], [1.98, 8.75, 37.28], [3.81, 9.15, 37.18], [0.14, 1.22, 36.97], [2.32, 7.27, 36.15], [5.36, 7.29, 36.16], [1.67, 9.77, 35.69], [6.0, 9.75, 35.7], [3.83, 8.66, 34.89], [0.12, 6.67, 34.67], [5.67, 6.27, 34.57], [1.98, 6.27, 34.57], [3.84, 0.91, 34.47], [0.14, 8.84, 34.26], [2.31, 7.77, 33.5], [5.34, 7.77, 33.49], [1.67, 0.31, 32.99], [6.0, 0.31, 32.99], [3.83, 6.35, 32.24], [0.14, 8.35, 32.01], [5.67, 8.76, 31.87], [1.99, 8.75, 31.87], [3.83, 9.16, 31.75], [0.18, 1.2, 31.53], [2.29, 7.24, 30.87], [5.35, 7.25, 30.85], [1.68, 9.71, 30.23], [6.01, 9.71, 30.24], [3.79, 8.67, 29.44], [0.11, 6.55, 29.22], [5.6, 6.4, 29.27], [2.04, 6.34, 29.33], [3.86, 0.91, 29.09], [0.18, 8.78, 28.73], [2.12, 7.71, 28.18], [5.49, 7.85, 28.16]], "relaxed_positions_A": [[6.07, 3.62, 7.45], [2.38, 1.35, 7.45], [3.6, 6.93, 8.78], [7.28, 7.96, 8.78], [1.3, 3.71, 8.46], [4.98, 1.24, 8.45], [1.79, 0.66, 8.6], [5.48, 4.3, 8.6], [2.24, 9.16, 8.66], [5.93, 5.72, 8.66], [0.31, 0.71, 8.58], [4.0, 4.25, 8.57], [2.26, 1.34, 9.86], [5.95, 3.62, 9.85], [5.1, 8.53, 10.2], [1.42, 6.36, 10.2], [3.81, 2.97, 11.44], [0.12, 2.0, 11.44], [6.14, 5.85, 11.49], [2.45, 9.03, 11.49], [5.65, 9.16, 11.43], [1.96, 5.72, 11.43], [5.21, 0.65, 11.48], [1.52, 4.31, 11.47], [7.12, 9.06, 11.43], [3.44, 5.82, 11.43], [1.42, 6.43, 12.62], [5.1, 8.45, 12.62], [5.93, 3.48, 13.1], [2.24, 1.48, 13.1], [3.6, 6.96, 14.31], [7.29, 7.92, 14.31], [1.25, 4.07, 14.31], [4.94, 0.9, 14.31], [1.72, 0.79, 14.31], [5.41, 4.17, 14.31], [2.21, 9.32, 14.31], [5.9, 5.57, 14.31], [0.25, 0.83, 14.31], [3.93, 4.13, 14.31], [2.24, 1.48, 15.52], [5.93, 3.48, 15.52], [5.14, 8.44, 15.94], [1.45, 6.44, 15.94], [3.78, 2.96, 17.15], [0.09, 2.0, 17.15], [6.12, 5.86, 17.15], [2.44, 9.03, 17.15], [5.66, 9.13, 17.15], [1.97, 5.76, 17.15], [5.17, 0.61, 17.15], [1.48, 4.35, 17.15], [7.13, 9.09, 17.15], [3.44, 5.79, 17.15], [1.45, 6.44, 18.36], [5.14, 8.44, 18.36], [5.93, 3.48, 18.78], [2.24, 1.48, 18.78], [3.6, 6.96, 19.99], [7.29, 7.92, 19.99], [1.25, 4.07, 19.99], [4.94, 0.9, 19.99], [1.72, 0.79, 19.99], [5.41, 4.17, 19.99], [2.21, 9.32, 19.99], [5.9, 5.57, 19.99], [0.25, 0.83, 19.99], [3.93, 4.13, 19.99], [2.24, 1.48, 21.2], [5.93, 3.48, 21.2], [5.09, 8.54, 21.67], [1.38, 6.4, 21.68], [3.89, 2.99, 22.81], [0.06, 2.02, 22.98], [6.16, 6.09, 22.55], [2.38, 8.91, 22.83], [5.57, 9.21, 22.92], [2.05, 5.69, 22.81], [5.11, 0.7, 22.89], [1.54, 4.28, 22.86], [7.05, 9.14, 22.95], [3.5, 5.7, 22.6], [1.7, 6.36, 24.09], [5.0, 8.52, 24.09], [5.97, 3.26, 24.94], [1.36, 1.56, 25.38], [3.68, 7.18, 26.13], [7.18, 7.41, 25.67], [1.75, 4.05, 25.74], [4.56, 1.3, 26.29], [1.25, 0.31, 26.14], [5.6, 4.45, 25.73], [1.87, 9.14, 25.38], [5.54, 5.64, 24.87], [7.21, 9.89, 26.49], [4.29, 4.27, 26.36], [1.96, 0.39, 27.46], [6.69, 4.74, 26.75], [1.85, 4.69, 46.37], [5.78, 4.69, 46.37], [3.82, 3.87, 45.81], [0.13, 1.72, 45.61], [5.74, 1.23, 45.34], [1.89, 1.23, 45.34], [3.82, 6.13, 45.49], [0.13, 3.88, 45.23], [2.28, 2.8, 44.37], [5.35, 2.8, 44.37], [1.68, 5.31, 43.76], [5.95, 5.31, 43.76], [3.82, 1.46, 43.09], [0.13, 3.41, 42.88], [5.67, 3.8, 42.75], [1.96, 3.8, 42.75], [3.82, 4.2, 42.64], [0.13, 6.2, 42.38], [2.29, 2.32, 41.63], [5.34, 2.32, 41.64], [1.65, 4.79, 41.12], [5.98, 4.79, 41.13], [3.82, 3.71, 40.35], [0.12, 1.72, 40.14], [5.66, 1.32, 40.04], [1.97, 1.32, 40.04], [3.83, 5.89, 39.94], [0.13, 3.89, 39.73], [2.29, 2.79, 38.92], [5.33, 2.8, 38.91], [1.64, 5.28, 38.46], [5.98, 5.26, 38.46], [3.82, 1.41, 37.65], [0.15, 3.41, 37.44], [5.66, 3.8, 37.33], [1.97, 3.8, 37.33], [3.8, 4.2, 37.23], [0.13, 6.19, 37.02], [2.31, 2.32, 36.21], [5.35, 2.34, 36.21], [1.66, 4.82, 35.75], [6.0, 4.8, 35.75], [3.82, 3.71, 34.94], [0.12, 1.72, 34.73], [5.66, 1.32, 34.63], [1.97, 1.32, 34.63], [3.83, 5.89, 34.53], [0.13, 3.89, 34.31], [2.27, 2.79, 33.51], [5.36, 2.81, 33.53], [1.68, 5.28, 33.02], [5.95, 5.28, 33.02], [3.81, 1.41, 32.25], [0.13, 3.46, 31.98], [5.65, 3.81, 31.91], [1.98, 3.81, 31.88], [3.82, 4.15, 31.78], [0.12, 6.17, 31.56], [2.25, 2.31, 30.8], [5.42, 2.3, 30.91], [1.67, 4.82, 30.27], [5.93, 4.81, 30.25], [3.82, 3.72, 29.39], [0.13, 1.51, 29.22], [5.61, 1.39, 29.39], [2.03, 1.41, 29.16], [3.82, 5.92, 29.02], [0.05, 3.76, 28.79], [2.08, 2.99, 28.18], [5.52, 2.74, 28.26], [1.85, 9.65, 46.37], [5.78, 9.65, 46.37], [3.82, 8.84, 45.81], [0.13, 6.68, 45.61], [5.74, 6.19, 45.34], [1.89, 6.19, 45.34], [3.82, 1.17, 45.49], [0.13, 8.84, 45.23], [2.28, 7.76, 44.37], [5.35, 7.76, 44.37], [1.68, 0.35, 43.76], [5.95, 0.35, 43.76], [3.82, 6.42, 43.09], [0.13, 8.37, 42.88], [5.67, 8.76, 42.75], [1.96, 8.76, 42.75], [3.82, 9.16, 42.64], [0.13, 1.24, 42.38], [2.29, 7.28, 41.63], [5.34, 7.28, 41.64], [1.65, 9.75, 41.12], [5.98, 9.75, 41.13], [3.82, 8.68, 40.35], [0.12, 6.68, 40.14], [5.66, 6.28, 40.04], [1.97, 6.28, 40.04], [3.83, 0.93, 39.94], [0.13, 8.86, 39.73], [2.29, 7.75, 38.92], [5.33, 7.77, 38.91], [1.64, 0.32, 38.46], [5.98, 0.3, 38.46], [3.82, 6.38, 37.65], [0.15, 8.37, 37.44], [5.66, 8.76, 37.33], [1.97, 8.76, 37.33], [3.8, 9.16, 37.23], [0.13, 1.23, 37.02], [2.31, 7.28, 36.21], [5.35, 7.3, 36.21], [1.66, 9.78, 35.75], [6.0, 9.76, 35.75], [3.82, 8.68, 34.94], [0.12, 6.68, 34.73], [5.66, 6.28, 34.63], [1.97, 6.28, 34.63], [3.83, 0.93, 34.53], [0.13, 8.86, 34.31], [2.28, 7.75, 33.52], [5.36, 7.76, 33.51], [1.69, 0.31, 33.03], [5.97, 0.32, 33.02], [3.82, 6.35, 32.26], [0.14, 8.4, 32.0], [5.66, 8.77, 31.91], [1.98, 8.76, 31.91], [3.82, 9.12, 31.8], [0.17, 1.21, 31.57], [2.26, 7.27, 30.86], [5.37, 7.28, 30.84], [1.71, 9.75, 30.25], [5.97, 9.74, 30.27], [3.79, 8.69, 29.46], [0.11, 6.49, 29.17], [5.6, 6.41, 29.27], [2.03, 6.36, 29.33], [3.86, 0.96, 29.09], [0.18, 8.81, 28.74], [2.1, 7.71, 28.17], [5.51, 7.86, 28.14]], "largest_force_eV_per_A": 0.068}, "notes_on_the_results": {"warnings": ["In the slab of GdAlO₃, the elements' potentials have shifted from the bulk's by amounts that differ by 0.53 eV, and their mean places its edges.", "The joined cell has rearranged, moving an atom of O in K₂SO₄ by 1.5 Å, and another search could end elsewhere."]}, "run_times": ["structure search with the learned potential PET-MAD and D3 (238 atoms): 1,698 s on 16 vCPUs (AMD EPYC).", "r²SCAN+rVV10 potentials and edges of a bulk crystal in our DFT code (28 atoms): 11 s on 16 vCPUs (AMD EPYC).", "HSE06 band edges of a bulk crystal in our DFT code (28 atoms): 6 s on 60 vCPUs (AMD EPYC).", "r²SCAN+rVV10 potentials and edges of a bulk crystal in our DFT code (20 atoms): 5 s on 16 vCPUs (AMD EPYC).", "HSE06 band edges of a bulk crystal in our DFT code (20 atoms): 28 s on 16 vCPUs (AMD EPYC).", "r²SCAN+rVV10 relaxation of a slab in our DFT code, 3 runs (140 to 238 atoms): 296 to 4,061 s each on 16 vCPUs (AMD EPYC).", "r²SCAN+rVV10 single point of a slab in our DFT code, 2 runs (140 to 238 atoms): 199 to 1,021 s each on 16 vCPUs (AMD EPYC).", "r²SCAN+rVV10 relaxation of a slab in our DFT code (98 atoms): 68 s on 16 vCPUs (AMD EPYC).", "r²SCAN+rVV10 single point of a slab in our DFT code (98 atoms): 58 s on 16 vCPUs (AMD EPYC)."]}